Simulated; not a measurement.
{"formula": "Hf3Ni8Cu", "space_group": "R3m", "property": "Bader charges", "method": {"name": "r²SCAN, with Bader's analysis of the density", "program": "our DFT code", "known_error": "In our tests on over 100 crystals, our DFT code's and VASP's mean charges of an element differed by 0.01 e in the median, and by about 0.3 e at most, in perchlorates, where our DFT code's match a calculation with all the electrons."}, "notes": ["Sites are numbered by element in the order of the structure's list, and are given only where an element's atoms differ by 0.05 e or more.", "A Bader charge is not an oxidation state: in a salt it's usually smaller, and in an alloy it also counts how the atoms share the space.", "Our own script averages the atoms' charges, and gives any maximum of the density on a bond between two like atoms of a non-metal or metalloid to those atoms.", "Electrons between the atoms, as in an electride, count as an atom's unless the density has a maximum there.", "The values leave out spin–orbit coupling."], "values": {"mean_charges_e": {"Hf": 1.57, "Ni": -0.57, "Cu": -0.18}, "charges_of_unlike_sites_e": {"Hf1": 1.64, "Hf2": 1.5, "Hf3": 1.57, "Ni1": -0.45, "Ni2": -0.66, "Ni3": -0.59, "Ni4": -0.56}, "mean_basin_volumes_Å3": {"Hf": 13.2, "Ni": 12.7, "Cu": 13.3}}, "structure": {"cell": {"a": 4.769, "c": 23.49}, "sites": [["Hf", "3a", 0, 0, 0], ["Hf", "3a", 0, 0, 0.1283], ["Hf", "3a", 0, 0, 0.5179], ["Ni", "3a", 0, 0, 0.3191], ["Ni", "3a", 0, 0, 0.8194], ["Ni", "9b", 0.1664, 0.8336, 0.4031], ["Ni", "9b", 0.1685, 0.8315, 0.9027], ["Cu", "3a", 0, 0, 0.6372]], "relaxed_in": "r²SCAN", "starting_structure": "a guess, made by putting other elements into a known structure and scaling its cell"}, "ground_state": {"method": "r²SCAN", "program": "our DFT code", "energy_above_hull_meV_per_atom": 48, "magnetic_order": "none"}, "run_times": {"this_property": ["Our DFT code, r²SCAN single point with Bader charges (12 atoms, 784 k-points): 3.1 min on 4 vCPUs (Intel Xeon)."]}}